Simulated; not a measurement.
{"series": "Ordered monolayers: R = 1H,1H,2H,2H-perfluorodecyl; bare RuO₂(110); 2.55 molecules per nm²", "what_changes": "the head", "about": "These values are gathered from the members' own records, and the series may have further members that aren't given here. A pair of members is compared in the methods that have both. The methods disagree on it if two put it in opposite orders, each by more than any stated margin, and it's otherwise too close to tell if one is within that margin. Signs are counted likewise. A percentage is null where the mean size is within the margin. Agreement between methods doesn't show that they're right.", "quantities": [{"quantity": "the energy of the equation, per molecule, in eV", "methods_and_checks": ["Plane-wave PAW DFT in VASP 6.6.1, at 0 K with no vibrations. rev-vdW-DF2 relaxed the structures, and r²SCAN+rVV10, optB88-vdW and BEEF-vdW are single points on those. These calculations missed our marks against measured monolayers, as their changes of work function are off by 69 to 87%, mostly too negative, and their energies are unchecked. A second, harder search of 55 random layers found a packing over 0.1 eV lower for 3 of them, by up to 0.3 eV (16%). It moved their changes of work function, which depend strongly on the packing, by about 0.14 eV (12%) on average, and by up to 1.6 eV."], "members": [{"member": "R–COOH → RCOO* + H*", "note": "A run with spin in rev-vdW-DF2, on the relaxations' k-points, kept 1.2 μB a cell, which the values leave out.", "rev-vdW-DF2": -3.39, "r²SCAN+rVV10": -3.77, "optB88-vdW": -3.96, "BEEF-vdW": -3.14}, {"member": "R–NH₂ → RNH₂*", "note": "A run with spin in rev-vdW-DF2, on the relaxations' k-points, kept 1.3 μB a cell, which the values leave out.", "rev-vdW-DF2": -2.74, "r²SCAN+rVV10": -3.02, "optB88-vdW": -3.27, "BEEF-vdW": -2.43}, {"member": "R–OH → RO* + H*", "note": "A run with spin in rev-vdW-DF2, on the relaxations' k-points, kept 1.2 μB a cell, which the values leave out.", "rev-vdW-DF2": -2.38, "r²SCAN+rVV10": -2.72, "optB88-vdW": -2.87, "BEEF-vdW": -2.12}, {"member": "R–PO(OH)₂ → RPO₃H* + H*", "note": "A run with spin in rev-vdW-DF2, on the relaxations' k-points, kept 1.2 μB a cell, which the values leave out.", "rev-vdW-DF2": -4.21, "r²SCAN+rVV10": -4.65, "optB88-vdW": -4.81, "BEEF-vdW": -3.71}, {"member": "R–SH → RS* + H*", "note": "A run with spin in rev-vdW-DF2, on the relaxations' k-points, kept 1.3 μB a cell, which the values leave out.", "rev-vdW-DF2": -2.92, "r²SCAN+rVV10": -3.3, "optB88-vdW": -3.45, "BEEF-vdW": -2.58}, {"member": "R–SO₃H → RSO₃* + H*", "note": "A run with spin in rev-vdW-DF2, on the relaxations' k-points, kept 1.2 μB a cell, which the values leave out.", "rev-vdW-DF2": -3.72, "r²SCAN+rVV10": -4.19, "optB88-vdW": -4.35, "BEEF-vdW": -3.38}], "agreement": {"margin": 0.1, "all methods": {"on_each_member's_sign": {"agree": 6, "disagree": 0}, "on_each_pair's_order": {"agree": 15, "disagree": 0}}, "r²SCAN+rVV10 against rev-vdW-DF2": {"on_each_member's_sign": {"agree": 6, "disagree": 0}, "on_each_pair's_order": {"agree": 15, "disagree": 0}, "mean_difference": -0.382, "mean_absolute_difference_as_percent_of_the_mean_size": 11.8, "mean_absolute_difference_in_changes_between_members_as_percent_of_their_mean_size": 10.0}, "optB88-vdW against rev-vdW-DF2": {"on_each_member's_sign": {"agree": 6, "disagree": 0}, "on_each_pair's_order": {"agree": 15, "disagree": 0}, "mean_difference": -0.558, "mean_absolute_difference_as_percent_of_the_mean_size": 17.3, "mean_absolute_difference_in_changes_between_members_as_percent_of_their_mean_size": 7.6}, "BEEF-vdW against rev-vdW-DF2": {"on_each_member's_sign": {"agree": 6, "disagree": 0}, "on_each_pair's_order": {"agree": 15, "disagree": 0}, "mean_difference": 0.333, "mean_absolute_difference_as_percent_of_the_mean_size": 10.3, "mean_absolute_difference_in_changes_between_members_as_percent_of_their_mean_size": 12.1}}}, {"quantity": "the change of work function, in eV", "methods_and_checks": ["Plane-wave PAW DFT in VASP 6.6.1, at 0 K with no vibrations. rev-vdW-DF2 relaxed the structures, and r²SCAN+rVV10, optB88-vdW and BEEF-vdW are single points on those. These calculations missed our marks against measured monolayers, as their changes of work function are off by 69 to 87%, mostly too negative, and their energies are unchecked. A second, harder search of 55 random layers found a packing over 0.1 eV lower for 3 of them, by up to 0.3 eV (16%). It moved their changes of work function, which depend strongly on the packing, by about 0.14 eV (12%) on average, and by up to 1.6 eV."], "members": [{"member": "R–COOH → RCOO* + H*", "note": "A run with spin in rev-vdW-DF2, on the relaxations' k-points, kept 1.2 μB a cell, which the values leave out.", "rev-vdW-DF2": 0.22, "r²SCAN+rVV10": 0.31, "optB88-vdW": 0.25, "BEEF-vdW": 0.34}, {"member": "R–NH₂ → RNH₂*", "note": "A run with spin in rev-vdW-DF2, on the relaxations' k-points, kept 1.3 μB a cell, which the values leave out.", "rev-vdW-DF2": -0.59, "r²SCAN+rVV10": -0.53, "optB88-vdW": -0.57, "BEEF-vdW": -0.54}, {"member": "R–OH → RO* + H*", "note": "A run with spin in rev-vdW-DF2, on the relaxations' k-points, kept 1.2 μB a cell, which the values leave out.", "rev-vdW-DF2": -0.22, "r²SCAN+rVV10": -0.11, "optB88-vdW": -0.19, "BEEF-vdW": -0.11}, {"member": "R–PO(OH)₂ → RPO₃H* + H*", "note": "A run with spin in rev-vdW-DF2, on the relaxations' k-points, kept 1.2 μB a cell, which the values leave out.", "rev-vdW-DF2": 0.6, "r²SCAN+rVV10": 0.73, "optB88-vdW": 0.64, "BEEF-vdW": 0.71}, {"member": "R–SH → RS* + H*", "note": "A run with spin in rev-vdW-DF2, on the relaxations' k-points, kept 1.3 μB a cell, which the values leave out.", "rev-vdW-DF2": 0.19, "r²SCAN+rVV10": 0.27, "optB88-vdW": 0.22, "BEEF-vdW": 0.28}, {"member": "R–SO₃H → RSO₃* + H*", "note": "A run with spin in rev-vdW-DF2, on the relaxations' k-points, kept 1.2 μB a cell, which the values leave out.", "rev-vdW-DF2": 0.08, "r²SCAN+rVV10": 0.2, "optB88-vdW": 0.1, "BEEF-vdW": 0.22}], "agreement": {"margin": 0.3, "all methods": {"on_each_member's_sign": {"agree": 2, "disagree": 0, "too_close_to_tell": 4}, "on_each_pair's_order": {"agree": 11, "disagree": 0, "too_close_to_tell": 4}}, "r²SCAN+rVV10 against rev-vdW-DF2": {"on_each_member's_sign": {"agree": 2, "disagree": 0, "too_close_to_tell": 4}, "on_each_pair's_order": {"agree": 11, "disagree": 0, "too_close_to_tell": 4}, "mean_difference": 0.0983, "mean_absolute_difference_as_percent_of_the_mean_size": 31.1, "mean_absolute_difference_in_changes_between_members_as_percent_of_their_mean_size": 6.6}, "optB88-vdW against rev-vdW-DF2": {"on_each_member's_sign": {"agree": 2, "disagree": 0, "too_close_to_tell": 4}, "on_each_pair's_order": {"agree": 11, "disagree": 0, "too_close_to_tell": 4}, "mean_difference": 0.0283, "mean_absolute_difference_as_percent_of_the_mean_size": 8.9, "mean_absolute_difference_in_changes_between_members_as_percent_of_their_mean_size": 1.8}, "BEEF-vdW against rev-vdW-DF2": {"on_each_member's_sign": {"agree": 2, "disagree": 0, "too_close_to_tell": 4}, "on_each_pair's_order": {"agree": 11, "disagree": 0, "too_close_to_tell": 4}, "mean_difference": 0.103, "mean_absolute_difference_as_percent_of_the_mean_size": 32.6, "mean_absolute_difference_in_changes_between_members_as_percent_of_their_mean_size": 7.3}}}]}